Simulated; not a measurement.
{"formula": "Mg6MnN5", "space_group": "P6_3/mcm", "property": "magnetic ground state among collinear orders", "method": {"name": "r²SCAN", "program": "dft", "known_error": "On insulators without a U in our tests, it told rightly whether a magnet has a net moment or is an antiferromagnet in 124 of 135, missed measured ordered moments by 0.4 μB on average, and gave an order to 9 of 22 that really have none. Its competing phases and elements may have used any of our builds. Put on one zero, their energies agreed within 0.13 meV per atom in nine of ten, but about one magnetic run in fifty ended in another state."}, "notes": ["The moments are spins alone, and a site's is that within a sphere whose radius is about 0.4 of its atom's shortest bond.", "A label such as N2 counts that element's sites, in the structure's order."], "caution": "Some of these results are doubtful; see the notes after them.", "structure": {"cell": {"a": 5.569, "c": 10.917}, "sites": [["Mg", "12k", 0.407, 0, 0.1157], ["Mn", "2a", 0, 0, 0.25], ["N", "4d", "1/3", "2/3", 0], ["N", "6g", 0.6878, 0, 0.25]], "relaxed_in": "r²SCAN", "starting_structure": "a guess, made by putting other elements into another crystal's structure, and relaxing or resizing it with learned potentials"}, "values": {"magnetic_order": "antiferromagnetic", "kind_of_order_is_decided_in_this_method": true, "net_moment_μB_per_formula_unit": 0.0, "site_moments_μB": {"Mn": [1.52, -1.52], "N2": [0.03, -0.03]}, "list_of_orders": [{"order": "the ground state's order (spins opposed in all of the Mn–Mn pairs at 5.46 Å and none at 5.57 Å)", "energy_meV_per_magnetic_atom": -4.6}, {"order": "spins opposed in all of the Mn–Mn pairs at 5.46 Å and 2/3 at 5.57 Å", "energy_meV_per_magnetic_atom": -4.0}, {"order": "spins opposed in half of the Mn–Mn pairs at 5.46 Å and 2/3 at 5.57 Å", "energy_meV_per_magnetic_atom": -3.7}, {"order": "spins opposed in none of the Mn–Mn pairs at 5.46 Å and 2/3 at 5.57 Å", "energy_meV_per_magnetic_atom": -3.4}, {"order": "parallel spins", "energy_meV_per_magnetic_atom": 0}]}, "ground_state": {"method": "r²SCAN", "program": "dft", "energy_above_hull_meV_per_atom": 100}, "notes_on_the_results": {"notes": ["By their coarse meshes of k-points, the list's energies can be several meV off.", "In a separate calculation of its elastic constants at 0 K, a strain lowered the structure's energy, so it came out mechanically unstable. These values are for it undistorted.", "Spins are opposed in all of the Mn–Mn pairs at 5.46 Å and in none at 5.57 Å. The spins form alternating (001) layers, 5.5 Å apart.", "This is the lowest state found from seven collinear starts. The list's distances and energies, per Mn, are from rougher runs with fewer k-points, on the structure relaxed from parallel spins. With the full k-points, and relaxed only where that promised a gain, this state lies 4.6 meV per Mn below parallel spins. Relaxing this order promised next to no gain, so its structure is the one to which the parallel start relaxed. The list leaves out further states, from −2.3 up.", "Without a U, the gap in r²SCAN of a compound with moments on an open d shell can be several times too narrow."]}}